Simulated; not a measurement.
{"property": "ideal tensile strength", "host": "GaSb", "host_structure": "zinc-blende", "load": "tension along [1 1 1]", "series": ["Ideal strengths of zinc-blende GaSb", "The ideal strength of zinc-blende crystals in tension along [1 1 1]"], "definition": "The crystal is stretched along [1 1 1], which is z, with its atoms and the other five stresses relaxed. The x axis is along [1 -1 0]. The ideal strength is the first peak of the true stress against the engineering strain, along a path that keeps the cell's periodicity and the symmetry that the load leaves. It is an upper bound for a crystal with no defects, and real ones usually fail far below it.", "method": "r²SCAN, PBEsol and RPBE each relaxed the crystal and followed its own path, in VASP 6.6.1 (a patched build), in a cell of 2 atoms with 4,096 k-points and Gaussian smearing of 0.1 eV. All values are from plane waves to 600 eV and the PAW datasets Ga_h and Sb_d_GW. Stresses were corrected for the basis's Pulay stress. An optimiser of ours relaxed whatever the load's symmetry leaves free, until what was left should change the stress by about 1% or 0.02 GPa, though a point, even the peak, can be some 6% high where the crystal is about to give way. The highest point was then nudged, within that symmetry, and relaxed again more tightly. A fall of under 2% or 0.03 GPa isn't counted as a peak. The peak is the highest calculated point, so its strain can be off by half a step, and its stress can be about 2% low. HSE06 is a single point at r²SCAN's peak, on 125 k-points. Its stress is the slope of its energy along that path, with r²SCAN's change to the finer mesh added, so it only estimates its own peak. The runs had no spin, and at the highest stress a start from parallel moments found no lower state. r²SCAN's path was tested near its highest stress, and further back if it was unstable there. The test took the phonons by finite displacements (Phonopy), at the 8 wavevectors of a supercell of 16 atoms with 64 k-points, and long waves in every direction from the elastic constants under that stress. It misses instabilities at other wavevectors, and any that has healed by that strain. Wavevectors are in the conventional cell's reciprocal vectors. Gaps are those on the k-mesh. There is no spin–orbit coupling, zero-point motion or temperature.", "known_errors": "On the cases calculated so far, the main method missed its check against published measurements, most of them taken from abstracts or at second hand: the limit in tension should be at least the strength of the best whiskers, nanowires and sheets, and was 2.4 times that at the median of 31 axes. But it was over 10% below in 5, mostly fcc metals along [1 1 0], whose measurements are themselves doubtful. Over all, the order was right in 84% of the pairs whose measurements differ by over 30%. In a sample of cases, a finer k-mesh with less smearing moved most peaks by under 1%, but several metals' by up to 7%. Where a curve pauses, the mesh can also decide whether that pause counts as the first peak, and so change the value severalfold. Single points in a second code, our DFT code, on the same structures gave most peak stresses within 2%, and all over 1 GPa within 6%. Where PBEsol's peak was estimated in the same way as HSE06's, as a test, it missed that functional's own by 1% at the median, but by over 10% in a few cases.", "peak_stress_GPa": {"r2SCAN": 9.92, "PBEsol": 9.87, "RPBE": 7.19, "HSE06": 9.99}, "strain_at_the_peak_percent": {"r2SCAN": 16.0, "PBEsol": 17.5, "RPBE": 15.0}, "how_the_path_ends": {"r2SCAN, PBEsol and RPBE": "The stress passes through a smooth peak."}, "earlier_instability": "In r²SCAN no tested phonon or long wave is clearly unstable at a strain of 15.0%, where the stress is 100% of its highest.", "peak_stress_over_modulus_under_this_load_r2SCAN": 0.097, "unstrained_crystal": {"space_group": "F-43m (216)", "conventional_cell_to_which_the_indices_refer": {"r2SCAN": {"a_ang": 6.135}, "PBEsol": {"a_ang": 6.113}, "RPBE": {"a_ang": 6.283}}, "modulus_under_this_load_from_the_elastic_constants_r2SCAN_GPa": 102, "the_same_from_a_parabola_through_the_path's_first_three_points_r2SCAN_GPa": 94, "structure_r2SCAN": {"cell_ang": [[-2.169, -1.252, 3.542], [2.169, -1.252, 3.542], [0.0, 2.505, 3.542]], "atoms_ang": ["Ga 0.000 0.000 0.000", "Sb 0.000 0.000 2.657"]}}, "path_r2SCAN": {"columns": ["strain_percent", "stress_GPa", "energy_meV_per_atom", "volume_change_percent", "strain_along_x_percent", "strain_along_y_percent", "the_Ga–Sb_bond_that_stretches_most_ang", "gap_eV"], "rows": ["0.0 | 0.01 | 0.0 | 0.0 | 0.0 | 0.0 | 2.657 | 0.38", "1.0 | 0.97 | 0.9 | 0.6 | -0.2 | -0.2 | 2.672 | 0.3", "2.5 | 2.47 | 5.6 | 1.7 | -0.4 | -0.4 | 2.697 | 0.17", "5.0 | 4.72 | 21.6 | 3.5 | -0.7 | -0.7 | 2.745 | 0.0", "7.5 | 6.68 | 47.0 | 5.3 | -1.0 | -1.0 | 2.798 | 0.0", "10.0 | 8.21 | 79.9 | 7.3 | -1.2 | -1.2 | 2.858 | 0.0", "12.5 | 9.31 | 118.5 | 9.5 | -1.4 | -1.4 | 2.931 | 0.0", "15.0 | 9.92 | 160.7 | 11.7 | -1.4 | -1.4 | 3.015 | 0.0", "16.0 | 9.92 | 177.1 | 12.7 | -1.4 | -1.4 | 3.055 | 0.0", "17.5 | 9.83 | 204.0 | 14.2 | -1.4 | -1.4 | 3.119 | 0.0", "20.0 | 9.0 | 245.1 | 16.9 | -1.3 | -1.3 | 3.246 | 0.0"]}, "path_PBEsol_strain_percent_and_stress_GPa": "0.0 0.01; 1.0 0.94; 2.5 2.32; 5.0 4.42; 7.5 6.24; 10.0 7.79; 12.5 8.93; 15.0 9.62; 17.5 9.87; 20.0 9.59", "path_RPBE_strain_percent_and_stress_GPa": "0.0 -0.03; 1.0 0.79; 2.5 1.95; 5.0 3.67; 7.5 5.1; 10.0 6.21; 12.5 6.96; 15.0 7.19; 16.2 7.09; 17.5 6.84", "at_the_highest_stress_r2SCAN": {"space_group": "R3m (160)", "stresses_xx_yy_zz_yz_xz_xy_GPa_tension_positive": [-0.01, -0.01, 9.92, 0.0, 0.0, 0.0], "bonds_in_the_cell_with_their_lengths_unstrained_and_here_ang": ["1 Ga–Sb: 2.66 to 3.06", "3 Ga–Sb: 2.66 to 2.68"], "structure": {"cell_ang": [[-2.138, -1.234, 4.107], [2.138, -1.234, 4.107], [0.0, 2.469, 4.107]], "atoms_ang": ["Ga 0.000 0.000 0.013", "Sb 0.000 0.000 3.068"]}}, "gaps_there_on_HSE06's_mesh_eV": {"HSE06": 0.0, "r2SCAN": 0.0}, "run_times": ["r²SCAN relaxation of the crystal, in VASP (2 atoms): 235 s on 16 vCPUs (AMD EPYC).", "r²SCAN relaxations along the path, in VASP, 2 runs (2 atoms): 702 to 1,350 s each on 16 vCPUs (AMD EPYC).", "r²SCAN single point at the peak, and a trial of moments, in VASP (2 atoms): 543 s on 16 vCPUs (AMD EPYC).", "HSE06 single point at the peak, in VASP (2 atoms): 1,738 s on 32 vCPUs (AMD EPYC).", "r²SCAN single point at the peak, in VASP (2 atoms): 30 s on 16 vCPUs (AMD EPYC).", "r²SCAN phonons and stiffness of the unstrained crystal, in VASP (32 atoms): 6,868 s on 32 vCPUs (Intel Xeon).", "r²SCAN phonons and stiffness of the strained crystal, in VASP (16 atoms): 13,005 s on 32 vCPUs (AMD EPYC).", "PBEsol relaxation of the crystal, in VASP (2 atoms): 38 s on 16 vCPUs (AMD EPYC).", "PBEsol relaxations along the path, in VASP (2 atoms): 577 s on 16 vCPUs (AMD EPYC).", "RPBE relaxation of the crystal, in VASP (2 atoms): 53 s on 16 vCPUs (AMD EPYC).", "RPBE relaxations along the path, in VASP (2 atoms): 634 s on 16 vCPUs (AMD EPYC)."]}